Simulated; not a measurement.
{"formula": "RbTiSe3", "space_group": "P-1", "property": "band gap", "method": {"name": "HSE06, without phonons or spin–orbit coupling, but for the values that name the coupling", "program": "dft", "known_error": "In our tests on 150 semiconductors to which it gave 1 to 4 eV, HSE06 missed the measured gap by 0.3 eV on average, and was up to about 1 eV too narrow in ionic ones."}, "notes": ["Coordinates of k are in the reciprocal axes of the conventional cell."], "structure": {"cell": {"a": 6.517, "b": 6.661, "c": 8.076, "alpha": 93.68, "beta": 113.93, "gamma": 110.39}, "sites": [["Rb", "2i", 0.2277, 0.1776, 0.3735], ["Ti", "2i", 0.2216, 0.5086, 0.9318], ["Se", "2i", 0.199, 0.6118, 0.6313], ["Se", "2i", 0.2306, 0.6842, 0.2133], ["Se", "2i", 0.3398, 0.2058, 0.9713]], "relaxed_in": "r²SCAN+rVV10", "starting_structure": "a guess, made by putting other elements into another crystal's structure, and relaxing or resizing it with learned potentials"}, "values": {"band_gap_eV": 1.41, "gap_type": "indirect", "valence_top_at": "zone-boundary point k = (0.5, −0.5, 0)", "conduction_bottom_at": "zone-boundary point k = (0.5, 0, −0.5)", "least_direct_gap_eV": 1.48, "least_direct_gap_at": "zone-boundary point k = (0.5, −0.5, 0)", "band_gap_with_spin_orbit_eV": 1.41}, "ground_state": {"method": "r²SCAN+rVV10", "program": "dft", "energy_above_hull_meV_per_atom": 12, "band_gap_eV": 0.82, "magnetic_order": "none"}, "notes_on_the_results": {"notes": ["Spin–orbit coupling doesn't change the gap in r²SCAN on this structure, and so is taken not to change HSE06's."]}, "run_times": {"this_property": ["HSE06 single point with band energies (10 atoms, 60 k-points, bands at 8 k-points): 40 s on 32 vCPUs (Intel Xeon).", "r²SCAN single point (10 atoms, 36 k-points): 15 s on 4 vCPUs (Intel Xeon).", "r²SCAN single point (10 atoms, 144 k-points): 11 s on 16 vCPUs (Intel Xeon).", "r²SCAN single point with band energies, 3 runs (10 atoms, 80 k-points): from 9 s (bands at 30 k-points) to 27 s (bands at 278 k-points) on 16 vCPUs (Intel Xeon), summing to 50 s.", "r²SCAN+SOC single point with band energies (10 atoms, 60 k-points, with a search for the band edges over many further k-points): 17 s on 16 vCPUs (Intel Xeon).", "Together these used 43 vCPU-minutes.", "Of these, the runs added for a study of the band edges with spin–orbit coupling (methods run: r²SCAN, r²SCAN+SOC) used 22 vCPU-minutes.", "A calculation may also rest on runs that weren't added for it."]}}